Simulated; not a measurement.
{"property": "energy of a planar fault", "host": "TaC", "host_structure": "rock-salt", "fault": "coherent twin boundary through the cations on (1 1 1)", "series": ["The coherent twin boundary through the cations on (1 1 1) in rock-salt crystals", "Planar faults in rock-salt TaC"], "definition": "The energy is the excess over the perfect crystal, for each unit of the fault's area. The crystal is mirrored across the boundary.", "method": "r²SCAN, with plane waves and PAW, in a periodic cell of 28 atoms with no vacuum, and two boundaries in its 36 Å. The learned potential PET-MAD relaxed 4 shaken starts, and 4 in cells doubled in the plane. r²SCAN relaxed the ideal structure, the potential's lowest and a shake of the best, with the atoms and the cell's third vector free. No atom was added or removed. The plane waves faded out smoothly about a cutoff of 390 eV, with Gaussian smearing of 0.2 eV, and energies are taken to zero width. It was relaxed on 13×13×1 k-points, and its energy is on 26×26×3. The DFT code's search for lower electronic states ran on each final structure, and included magnetic ones. PBEsol, RPBE and LDA repeated it as single points on r²SCAN's structures, at 390, 390 and 390 eV. The structures were scaled by 0.995 for PBEsol, 1.008 for RPBE and 0.989 for LDA, which brings the pure host to that functional's own volume. There is no spin–orbit coupling, and no vibration or temperature. Neighbours are listed out to 2.72 Å, or to 1.22 times the nearest one's distance if that is more.", "known_errors": "Boundaries of this sort haven't been checked against measurements. Cells half as long again moved 14 faults' energies by 1.2 mJ/m² (0.5%) on average, and at most by 9 (2.5%). A search with about three times the starts changed none of 19 boundaries drawn at random. A metal's expansion is an estimate, corrected by the finer mesh's stress and a guessed stiffness, and can differ by 0.05 Å from its relaxed structure's.", "fault_energy_mJ_per_m2": {"r2SCAN": 214, "PBEsol": 202, "RPBE": 211, "LDA": 197}, "agreement": "The methods agree on the sign. They span 17, or 8% of their mean size.", "at_the_fault_r2SCAN": {"energy_for_each_cell_of_the_plane_meV": 115.0, "area_of_that_cell_ang2": 8.62, "on_the_coarser_mesh_mJ_per_m2": 243, "expansion_along_the_normal_ang": 0.06, "nearest_inequivalent_atoms": [{"element": "Ta", "height_ang": -5.2, "neighbours_ang": "3 C at 2.225, 3 C at 2.246", "bader_charge_e": 1.99}, {"element": "C", "height_ang": -3.88, "neighbours_ang": "3 Ta at 2.230, 3 Ta at 2.246", "bader_charge_e": -2.0}, {"element": "Ta", "height_ang": -2.6, "neighbours_ang": "3 C at 2.212, 3 C at 2.230", "bader_charge_e": 2.08}, {"element": "C", "height_ang": -1.34, "neighbours_ang": "3 Ta at 2.212, 3 Ta at 2.263, 1 C at 2.684", "bader_charge_e": -1.96}, {"element": "Ta", "height_ang": 0.0, "neighbours_ang": "6 C at 2.263", "bader_charge_e": 1.81}]}, "starts_on_the_coarser_mesh_r2SCAN": [{"start": "the ideal structure", "atoms": 28, "energy_mJ_per_m2": 243, "sideways_move_from_the_ideal_ang": 0.0, "ended": "as the one given"}, {"start": "the potential's lowest", "atoms": 28, "energy_mJ_per_m2": 243, "sideways_move_from_the_ideal_ang": 0.0}, {"start": "a shake of the best", "atoms": 28, "energy_mJ_per_m2": 243, "sideways_move_from_the_ideal_ang": 0.0}], "perfect_crystal_r2SCAN": {"space_group": "Fm-3m (225)", "unstrained_cell_to_which_the_indices_refer": {"a_ang": 4.462, "b_ang": 4.462, "c_ang": 4.462, "alpha": 90.0, "beta": 90.0, "gamma": 90.0}, "bulk_modulus_at_fixed_shape_and_sites_GPa": 336, "atoms": [{"element": "C", "neighbours_ang": "6 Ta at 2.231", "bader_charge_e": -2.01}, {"element": "Ta", "neighbours_ang": "6 C at 2.231", "bader_charge_e": 2.01}]}, "structure_r2SCAN": {"space_group": "P6_3/mmc (194)", "cell_ang": [[3.155, 0.0, 0.0], [1.578, 2.732, 0.0], [0.0, 0.0, 36.179]], "atoms_ang": ["C 0.000 0.000 -0.042", "Ta 1.578 0.911 1.257", "C 3.155 1.822 2.530", "Ta 0.000 0.000 3.807", "C 1.578 0.911 5.121", "Ta 3.155 1.822 6.407", "C 0.000 0.000 7.661", "Ta 1.578 0.911 9.003", "C 0.000 0.000 10.345", "Ta 3.155 1.822 11.599", "C 1.578 0.911 12.885", "Ta 0.000 0.000 14.199", "C 3.155 1.822 15.475", "Ta 1.578 0.911 16.749", "C 0.000 0.000 18.048", "Ta 3.155 1.822 19.346", "C 1.578 0.911 20.620", "Ta 0.000 0.000 21.897", "C 3.155 1.822 23.210", "Ta 1.578 0.911 24.496", "C 0.000 0.000 25.750", "Ta 3.155 1.822 27.092", "C 0.000 0.000 28.435", "Ta 1.578 0.911 29.689", "C 3.155 1.822 30.975", "Ta 0.000 0.000 32.288", "C 1.578 0.911 33.565", "Ta 3.155 1.822 34.839"]}, "run_times": ["r²SCAN relaxation of the perfect crystal, in the DFT code (2 atoms): 20 s on 8 vCPUs (AMD EPYC).", "a search of a boundary's structures on the learned potential PET-MAD (28 atoms): 32 s on 16 vCPUs (Intel Xeon).", "r²SCAN relaxation of a fault, with single points of it and of the perfect crystal, in the DFT code (28 atoms): 581 s on 16 vCPUs (AMD EPYC).", "PBEsol search for the perfect crystal's volume, in the DFT code (2 atoms): 11 s on 8 vCPUs (AMD EPYC 9755).", "PBEsol single points on r²SCAN's structures, in the DFT code (28 atoms): 473 s on 16 vCPUs (Intel Xeon 6975P-C).", "RPBE search for the perfect crystal's volume, in the DFT code (2 atoms): 12 s on 8 vCPUs (AMD EPYC 9755).", "RPBE single points on r²SCAN's structures, in the DFT code (28 atoms): 409 s on 16 vCPUs (Intel Xeon 6975P-C).", "LDA search for the perfect crystal's volume, in the DFT code (2 atoms): 14 s on 8 vCPUs (AMD EPYC 9755).", "LDA single points on r²SCAN's structures, in the DFT code (28 atoms): 395 s on 16 vCPUs (Intel Xeon 6975P-C)."]}